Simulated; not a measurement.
{"material": "P6₃/mmc BN(0001) on P6₃22 BaAl₂O₄(0001)", "family": "junctions of semiconductors and insulators", "design": {"substrate": "BaAl2O4", "film": "BN", "fit": 1}, "method": "One abrupt interface between two stoichiometric slabs in vacuum, at 0 K, with the film strained to the substrate. Indices are on the axes of each space group's standard setting. Each crystal was relaxed beforehand in r²SCAN+rVV10 in VASP. The learned potential PET-MAD ranked its faces and endings, and with D3 chose the arrangement, and but for magnetic metals and some other magnets set the film's thinning and inner displacements and each slab's far face, which DFT holds as they are. r²SCAN+rVV10 in our DFT code (PAW, 480 eV, dipole correction) relaxed up to 6 Å on each side of the interface, and the same atoms of each slab alone, for up to three pairs of endings. The values are those of the pair with the highest work of separation less the cost of its two cuts, which is the potential's less what the bare slabs gain in DFT. Band edges are those of the unstrained bulk crystals in HSE06, plus any spin–orbit shift from r²SCAN in VASP, lined up by the atoms' potentials in each slab's middle, and followed to the interface along any field there.", "check_against_measurements": {"summary": "The valence offsets were compared with published measurements on 103 pairs, whatever face was measured, and the conduction offsets on 40, many of them derived from measured gaps. They were 0.91 and 0.93 eV off (root mean square). Half of the valence offsets were within 0.38 eV, but 19 missed by over 1 eV, and the worst by 3.9 eV. Sorted afterwards, those with a face that is said to be made neutral by a partly filled plane, or with a warning of a field, did no better than predicting no change, and those with a gap of over 6 eV were about 1.2 eV off. The work and the dipole are unchecked. About a fifth of the library was added after this comparison: most of its magnets, ordered alloys and semimetals, every crystal of over 24 atoms, and those with Pr, Nd or a noble gas.", "properties": {"valence offset": {"bar": "missed, with a mean error in a change of 0.92 eV, against a bar of 0.35 and 1.76 for predicting no change", "least_change_taken_as_resolved": "0.95 eV"}, "conduction offset": {"bar": "missed, with a mean error in a change of 0.70 eV, against a bar of 0.35 and 1.42 for predicting no change", "least_change_taken_as_resolved": "0.95 eV"}}}, "warnings": ["Nothing tests how far the two crystals would react in time, or whether this interface could be grown. Other faces, endings or oxygen contents can give very different values."], "substrate": {"formula": "BaAl2O4", "space_group": "P6_322", "lattice_lengths_A": [5.183, 5.183, 8.867], "face": "(0001)", "cells_in_the_ending": 1, "outer_planes_before_relaxing": "Al, O₃ at 0.5 Å, Al at 1.0 Å, BaO at 2.7 Å", "on_the_relaxed_bare_face": "each element's outermost atom lies at a depth of 0.0 Å for Al, 0.2 Å for O and 2.4 Å for Ba", "hse06_gap_eV": 5.63, "r2scan_rvv10_gap_without_spin_orbit_coupling_eV": 4.43, "spin_orbit_coupling_included": true, "bare_ionisation_energy_eV": 7.17, "bare_electron_affinity_eV": 1.54}, "film": {"formula": "BN", "space_group": "P6_3/mmc", "lattice_lengths_A": [2.502, 2.502, 6.471], "face": "(0001)", "cells_in_the_ending": 1, "outer_planes_before_relaxing": "BN, BN at 3.2 Å", "on_the_relaxed_bare_face": "each element's outermost atom lies at a depth of 0.0 Å for B and 0.0 Å for N", "note": "The lattice lengths are the unstrained crystal's, and the bare levels the strained film's.", "hse06_gap_eV": 5.52, "r2scan_rvv10_gap_without_spin_orbit_coupling_eV": 4.72, "spin_orbit_coupling_included": false, "bare_ionisation_energy_eV": 6.55, "bare_electron_affinity_eV": 1.03}, "fit": "13 cells of BN(0001) on 3 of BaAl₂O₄(0001), with [7-5-20] along [1-100], in 69.8 Å² and 261 atoms; the film is strained by −0.5% and −0.5% in the plane and +0.1% along its normal", "values": {"valence_offset_eV": -0.11, "conduction_offset_eV": -0.23, "work_of_separation_J_per_m2": 0.45, "shortest_distance_across_A": 2.24, "interface_dipole_eV": -0.74, "alignment": "between types I and II, as the two valence edges are nearly level"}, "standard_errors": {}, "definitions": {"valence_offset_eV": "The film's valence edge less the substrate's.", "conduction_offset_eV": "The film's conduction edge less the substrate's.", "work_of_separation_J_per_m2": "The energy to part the interface into two relaxed slabs, with the film still strained.", "shortest_distance_across_A": "The shortest distance between an atom of the substrate and one of the film.", "interface_dipole_eV": "How far joining raises the film's levels against the substrate's, from where a common vacuum level puts them."}, "search": ["the learned potential PET-MAD, with D3's dispersion, relaxed 64 placings of 2 pairs of endings, and has a work of separation of 0.45 J/m² for this one", "BaAl₂O₄ ends, before relaxing and in one cell of its face, in Al, O₃ at 0.5 Å, Al at 1.0 Å, BaO at 2.7 Å", "BN ends, before relaxing and in one cell of its face, in BN, BN at 3.2 Å"], "other_endings": ["in the same DFT with BaAl₂O₄ ending in BaO, Al at 1.7 Å, O₃ at 2.2 Å, Al at 2.7 Å, which ranks 0.11 J/m² behind: valence offset −0.53 eV, conduction offset −0.65 eV, dipole +0.03 eV and work of separation 0.33 J/m², with a bare ionisation energy of 5.99 eV for BaAl₂O₄ and B–O nearest across (its joined cell's furthest atom, of O, moved 0.38 Å)"], "bonding": "shortest distance across 2.24 Å (N–Al, the film's atom first); contacts within 1.17 times their covalent radii and 0.7 Å of both atoms' shortest: N–Al 1.4 per nm² at 2.24 Å", "structure": {"cell_A": [[0.0, 8.978, 0.0], [-7.775, -4.489, 0.0], [0.0, 0.0, 53.76]], "symbols": "Ba O Al O O O Al Ba O Al O O O Al Ba O Al O O O Al Ba O Al O O O Al Ba O Al O O O Al Ba O Al O O O Al Ba O Al O O O Al Ba O Al O O O Al Ba O Al O O O Al Ba O Al O O O Al Ba O Al O O O Al Ba O Al O O O Al Ba O Al O O O Al Ba O Al O O O Al Ba O Al O O O Al B N B N B N B N B N B N B N B N B N B N B N B N B N B N B N B N B N B N B N B N B N B N B N B N B N B N B N B N B N B N B N B N B N B N B N B N B N B N B N B N B N B N B N B N B N B N B N B N B N B N B N B N B N B N B N B N B N B N B N B N B N B N B N B N B N B N B N B N B N B N B N B N B N B N B N B N B N B N", "substrate_atoms": 105, "positions_from_the_learned_potential_A": [[-5.19, -0.0, 7.29], [-2.58, 1.5, 7.03], [-2.59, 1.5, 8.76], [-6.87, 2.91, 9.35], [-4.27, 1.58, 9.34], [-4.42, 4.5, 9.35], [-5.18, 2.99, 9.82], [-5.18, 0.0, 11.56], [-5.18, 2.99, 11.56], [-5.18, 2.99, 13.3], [-5.95, 4.49, 13.78], [-6.09, 1.58, 13.78], [-3.5, 2.91, 13.78], [-2.59, 1.5, 14.26], [-5.18, -0.0, 16.0], [-2.59, 1.5, 16.0], [-2.59, 1.5, 17.74], [-6.86, 2.91, 18.22], [-4.27, 1.58, 18.22], [-4.41, 4.49, 18.22], [-5.18, 2.99, 18.69], [-5.18, -0.0, 20.43], [-5.18, 2.99, 20.43], [-5.18, 2.99, 22.17], [-5.95, 4.49, 22.65], [-6.09, 1.58, 22.65], [-3.5, 2.91, 22.65], [-2.59, 1.5, 23.13], [-5.16, -0.01, 24.89], [-2.58, 1.46, 24.86], [-2.59, 1.48, 26.61], [-6.86, 2.91, 27.05], [-4.27, 1.61, 27.03], [-4.44, 4.5, 27.06], [-5.19, 3.0, 27.26], [-0.0, -0.0, 7.29], [-5.18, 5.98, 7.03], [-5.18, -2.99, 8.76], [-1.69, 2.91, 9.35], [-6.86, -2.91, 9.34], [-7.01, 0.01, 9.35], [-0.0, 2.99, 9.82], [-0.0, 0.0, 11.56], [-7.77, -1.5, 11.56], [-7.78, -1.5, 13.3], [-0.77, 4.49, 13.78], [-0.91, 1.58, 13.78], [-6.09, -1.58, 13.78], [-5.18, -2.99, 14.26], [0.0, 0.0, 16.0], [-5.18, -2.99, 16.0], [-5.18, -2.99, 17.74], [-1.68, 2.91, 18.22], [-6.86, -2.91, 18.22], [-7.01, -0.0, 18.22], [-7.78, -1.5, 18.69], [0.0, 0.0, 20.43], [-7.78, -1.5, 20.43], [-7.78, -1.5, 22.17], [-0.77, 4.49, 22.65], [-0.91, 1.58, 22.65], [-6.09, -1.58, 22.65], [-5.18, -2.99, 23.13], [-0.03, -0.01, 24.89], [-5.14, 6.0, 24.86], [-5.17, -2.97, 26.61], [-1.68, 2.9, 27.02], [-6.86, -2.87, 27.01], [-7.05, 0.01, 27.04], [-0.01, 3.0, 27.23], [-2.6, 4.49, 7.29], [-7.77, 1.5, 7.03], [-0.0, 5.99, 8.76], [-4.28, -1.58, 9.35], [-1.68, 6.07, 9.34], [-1.82, 0.01, 9.35], [-2.59, -1.5, 9.82], [-2.59, 4.49, 11.56], [-2.59, 7.48, 11.56], [-2.59, 7.48, 13.3], [-3.36, -0.0, 13.78], [-3.5, 6.07, 13.78], [-0.91, 7.4, 13.78], [-0.0, 5.99, 14.26], [-2.59, 4.49, 16.0], [-0.0, 5.99, 16.0], [-0.0, 5.99, 17.74], [-4.27, -1.58, 18.22], [-1.68, 6.07, 18.22], [-1.82, -0.0, 18.22], [-2.59, 7.48, 18.69], [-2.59, 4.49, 20.43], [-2.59, 7.48, 20.43], [-2.59, 7.48, 22.17], [-3.36, -0.0, 22.65], [-3.5, 6.07, 22.65], [-0.91, 7.4, 22.65], [-0.0, 5.98, 23.13], [-2.6, 4.53, 24.89], [-0.03, 6.0, 24.86], [-0.03, 6.0, 26.61], [-4.26, -1.58, 27.09], [-1.69, 6.11, 27.08], [-1.85, -0.0, 27.1], [-2.6, -1.48, 27.48], [-1.41, 3.46, 46.73], [-0.41, 4.49, 46.73], [-0.4, 4.51, 43.4], [-1.4, 3.48, 43.39], [-1.4, 3.47, 40.05], [-0.41, 4.51, 40.05], [-0.41, 4.51, 36.81], [-1.4, 3.47, 36.81], [-1.41, 3.42, 33.49], [-0.41, 4.45, 33.49], [-0.4, 4.41, 30.17], [-1.4, 3.38, 30.18], [-6.79, -0.34, 46.73], [-5.79, 0.69, 46.73], [-5.78, 0.72, 43.4], [-6.78, -0.32, 43.39], [-6.79, -0.32, 40.05], [-5.79, 0.71, 40.05], [-5.79, 0.71, 36.81], [-6.79, -0.32, 36.81], [-6.79, -0.38, 33.49], [-5.79, 0.65, 33.48], [-5.79, 0.61, 30.11], [-6.78, -0.43, 30.18], [-7.39, -2.76, 46.73], [-6.39, -1.72, 46.73], [-6.38, -1.7, 43.4], [-7.38, -2.74, 43.39], [-7.39, -2.74, 40.05], [-6.39, -1.71, 40.05], [-6.39, -1.71, 36.81], [-7.39, -2.74, 36.81], [-7.39, -2.8, 33.49], [-6.39, -1.76, 33.49], [-6.38, -1.81, 30.16], [-7.38, -2.84, 30.16], [-4.4, 0.35, 46.73], [-3.4, 1.38, 46.73], [-3.39, 1.41, 43.4], [-4.39, 0.37, 43.39], [-4.4, 0.37, 40.05], [-3.4, 1.4, 40.05], [-3.4, 1.4, 36.81], [-4.4, 0.37, 36.81], [-4.4, 0.31, 33.48], [-3.4, 1.34, 33.48], [-3.4, 1.3, 30.08], [-4.39, 0.26, 30.05], [-4.99, -2.07, 46.73], [-4.0, -1.03, 46.73], [-3.99, -1.01, 43.4], [-4.99, -2.05, 43.39], [-4.99, -2.05, 40.05], [-4.0, -1.02, 40.05], [-4.0, -1.02, 36.81], [-4.99, -2.05, 36.81], [-5.0, -2.11, 33.48], [-4.0, -1.07, 33.47], [-4.01, -1.11, 29.93], [-4.99, -2.15, 30.09], [-5.59, 4.49, 46.73], [-4.6, 5.53, 46.73], [-4.59, 5.55, 43.4], [-5.58, 4.51, 43.39], [-5.59, 4.51, 40.05], [-4.59, 5.55, 40.05], [-4.59, 5.55, 36.81], [-5.59, 4.51, 36.81], [-5.59, 4.45, 33.48], [-4.6, 5.49, 33.47], [-4.59, 5.44, 30.08], [-5.59, 4.41, 30.14], [-2.0, 1.04, 46.73], [-1.01, 2.07, 46.73], [-1.0, 2.1, 43.4], [-1.99, 1.06, 43.39], [-2.0, 1.06, 40.05], [-1.01, 2.09, 40.05], [-1.01, 2.09, 36.81], [-2.0, 1.06, 36.81], [-2.0, 1.0, 33.48], [-1.01, 2.03, 33.49], [-1.01, 1.99, 30.16], [-2.01, 0.95, 30.08], [-2.6, -1.38, 46.73], [-1.6, -0.34, 46.73], [-1.6, -0.32, 43.4], [-2.59, -1.36, 43.39], [-2.6, -1.36, 40.05], [-1.6, -0.32, 40.05], [-1.6, -0.32, 36.81], [-2.6, -1.36, 36.81], [-2.6, -1.42, 33.47], [-1.61, -0.38, 33.47], [-1.59, -0.41, 29.92], [-2.6, -1.46, 29.65], [-3.2, 5.18, 46.73], [-2.2, 6.22, 46.73], [-2.19, 6.24, 43.4], [-3.19, 5.2, 43.39], [-3.2, 5.2, 40.05], [-2.2, 6.24, 40.05], [-2.2, 6.24, 36.81], [-3.2, 5.2, 36.81], [-3.2, 5.14, 33.47], [-2.2, 6.18, 33.47], [-2.19, 6.12, 29.93], [-3.19, 5.1, 30.06], [-3.8, 2.76, 46.73], [-2.8, 3.8, 46.73], [-2.79, 3.82, 43.4], [-3.79, 2.79, 43.39], [-3.8, 2.78, 40.05], [-2.8, 3.82, 40.05], [-2.8, 3.82, 36.81], [-3.8, 2.78, 36.81], [-3.8, 2.73, 33.48], [-2.8, 3.76, 33.48], [-2.79, 3.72, 30.11], [-3.79, 2.68, 30.13], [-0.21, 8.29, 46.73], [-6.99, 4.84, 46.73], [-6.98, 4.86, 43.4], [-0.2, 8.31, 43.39], [-0.21, 8.31, 40.05], [-6.99, 4.85, 40.05], [-6.99, 4.85, 36.81], [-0.21, 8.31, 36.81], [-0.21, 8.25, 33.48], [-6.99, 4.8, 33.48], [-6.99, 4.76, 30.11], [-0.21, 8.21, 30.05], [-0.81, 5.87, 46.73], [-7.59, 2.42, 46.73], [-7.58, 2.44, 43.4], [-0.8, 5.9, 43.39], [-0.81, 5.89, 40.05], [-7.58, 2.44, 40.05], [-7.58, 2.44, 36.81], [-0.81, 5.89, 36.81], [-0.81, 5.83, 33.48], [-7.59, 2.38, 33.48], [-7.58, 2.34, 30.07], [-0.8, 5.8, 30.08], [-6.19, 2.07, 46.73], [-5.19, 3.11, 46.73], [-5.18, 3.13, 43.4], [-6.18, 2.1, 43.39], [-6.19, 2.09, 40.05], [-5.19, 3.13, 40.05], [-5.19, 3.13, 36.81], [-6.19, 2.09, 36.81], [-6.19, 2.04, 33.48], [-5.19, 3.07, 33.48], [-5.19, 3.03, 30.18], [-6.19, 1.99, 30.13]], "relaxed_positions_A": [[-5.19, -0.0, 7.29], [-2.58, 1.5, 7.03], [-2.59, 1.5, 8.76], [-6.87, 2.91, 9.35], [-4.27, 1.58, 9.34], [-4.42, 4.5, 9.35], [-5.18, 2.99, 9.82], [-5.18, 0.0, 11.56], [-5.18, 2.99, 11.56], [-5.18, 2.99, 13.3], [-5.95, 4.49, 13.78], [-6.09, 1.58, 13.78], [-3.5, 2.91, 13.78], [-2.59, 1.5, 14.26], [-5.18, 0.0, 16.0], [-2.59, 1.5, 16.0], [-2.59, 1.5, 17.74], [-6.86, 2.91, 18.22], [-4.27, 1.58, 18.22], [-4.41, 4.49, 18.22], [-5.18, 2.99, 18.69], [-5.18, 0.0, 20.43], [-5.18, 2.99, 20.43], [-5.18, 2.99, 22.17], [-5.95, 4.49, 22.65], [-6.09, 1.58, 22.65], [-3.5, 2.91, 22.65], [-2.59, 1.5, 23.13], [-5.16, -0.01, 24.88], [-2.59, 1.47, 24.87], [-2.59, 1.48, 26.61], [-6.86, 2.91, 27.04], [-4.27, 1.6, 27.04], [-4.43, 4.49, 27.05], [-5.19, 3.0, 27.25], [-0.0, -0.0, 7.29], [-5.18, 5.98, 7.03], [-5.18, -2.99, 8.76], [-1.69, 2.91, 9.35], [-6.86, -2.91, 9.34], [-7.01, 0.01, 9.35], [-0.0, 2.99, 9.82], [-0.0, 0.0, 11.56], [-7.77, -1.5, 11.56], [-7.78, -1.5, 13.3], [-0.77, 4.49, 13.78], [-0.91, 1.58, 13.78], [-6.09, -1.58, 13.78], [-5.18, -2.99, 14.26], [0.0, 0.0, 16.0], [-5.18, -2.99, 16.0], [-5.18, -2.99, 17.74], [-1.68, 2.91, 18.22], [-6.86, -2.91, 18.22], [-7.01, 0.0, 18.22], [-7.78, -1.5, 18.69], [0.0, 0.0, 20.43], [-7.78, -1.5, 20.43], [-7.78, -1.5, 22.17], [-0.77, 4.49, 22.65], [-0.91, 1.58, 22.65], [-6.09, -1.58, 22.65], [-5.18, -2.99, 23.13], [-0.03, -0.01, 24.88], [-5.15, 6.0, 24.87], [-5.17, -2.97, 26.62], [-1.67, 2.9, 27.04], [-6.85, -2.88, 27.03], [-7.04, 0.01, 27.05], [-0.0, 3.0, 27.24], [-2.6, 4.49, 7.29], [-7.77, 1.5, 7.03], [0.0, 5.99, 8.76], [-4.28, -1.58, 9.35], [-1.68, 6.07, 9.34], [-1.82, 0.01, 9.35], [-2.59, -1.5, 9.82], [-2.59, 4.49, 11.56], [-2.59, 7.48, 11.56], [-2.59, 7.48, 13.3], [-3.36, 0.0, 13.78], [-3.5, 6.07, 13.78], [-0.91, 7.4, 13.78], [0.0, 5.99, 14.26], [-2.59, 4.49, 16.0], [0.0, 5.99, 16.0], [0.0, 5.99, 17.74], [-4.27, -1.58, 18.22], [-1.68, 6.07, 18.22], [-1.82, 0.0, 18.22], [-2.59, 7.48, 18.69], [-2.59, 4.49, 20.43], [-2.59, 7.48, 20.43], [-2.59, 7.48, 22.17], [-3.36, 0.0, 22.65], [-3.5, 6.07, 22.65], [-0.91, 7.4, 22.65], [-0.0, 5.98, 23.13], [-2.59, 4.53, 24.88], [-0.03, 5.99, 24.87], [-0.02, 6.0, 26.62], [-4.25, -1.58, 27.09], [-1.69, 6.11, 27.09], [-1.85, -0.0, 27.1], [-2.6, -1.48, 27.48], [-1.4, 3.4, 46.65], [-0.41, 4.44, 46.65], [-0.4, 4.46, 43.32], [-1.39, 3.43, 43.32], [-1.4, 3.42, 39.98], [-0.41, 4.46, 39.98], [-0.41, 4.46, 36.74], [-1.4, 3.42, 36.74], [-1.41, 3.41, 33.42], [-0.41, 4.45, 33.42], [-0.41, 4.42, 30.19], [-1.4, 3.38, 30.2], [-6.79, -0.4, 46.65], [-5.79, 0.64, 46.65], [-5.78, 0.66, 43.32], [-6.78, -0.37, 43.32], [-6.78, -0.38, 39.98], [-5.79, 0.66, 39.98], [-5.79, 0.66, 36.74], [-6.78, -0.38, 36.74], [-6.79, -0.39, 33.42], [-5.79, 0.65, 33.42], [-5.79, 0.61, 30.14], [-6.78, -0.42, 30.2], [-7.38, -2.81, 46.65], [-6.39, -1.78, 46.65], [-6.38, -1.75, 43.32], [-7.37, -2.79, 43.32], [-7.38, -2.79, 39.98], [-6.39, -1.76, 39.98], [-6.39, -1.76, 36.74], [-7.38, -2.79, 36.74], [-7.39, -2.8, 33.43], [-6.39, -1.77, 33.43], [-6.38, -1.8, 30.19], [-7.39, -2.84, 30.19], [-4.39, 0.3, 46.65], [-3.4, 1.33, 46.65], [-3.39, 1.35, 43.32], [-4.38, 0.32, 43.32], [-4.39, 0.31, 39.98], [-3.4, 1.35, 39.98], [-3.4, 1.35, 36.74], [-4.39, 0.31, 36.74], [-4.4, 0.31, 33.42], [-3.4, 1.34, 33.42], [-3.4, 1.3, 30.1], [-4.39, 0.26, 30.08], [-4.99, -2.12, 46.65], [-3.99, -1.09, 46.65], [-3.99, -1.06, 43.32], [-4.98, -2.1, 43.32], [-4.99, -2.1, 39.98], [-3.99, -1.07, 39.98], [-3.99, -1.07, 36.74], [-4.99, -2.1, 36.74], [-4.99, -2.11, 33.42], [-4.0, -1.08, 33.41], [-4.01, -1.11, 29.96], [-4.99, -2.15, 30.12], [-5.59, 4.44, 46.65], [-4.59, 5.48, 46.65], [-4.58, 5.5, 43.32], [-5.58, 4.46, 43.32], [-5.59, 4.46, 39.98], [-4.59, 5.49, 39.98], [-4.59, 5.49, 36.74], [-5.59, 4.46, 36.74], [-5.59, 4.45, 33.42], [-4.6, 5.48, 33.42], [-4.59, 5.45, 30.11], [-5.59, 4.41, 30.16], [-2.0, 0.99, 46.65], [-1.0, 2.02, 46.65], [-1.0, 2.04, 43.32], [-1.99, 1.01, 43.32], [-2.0, 1.0, 39.98], [-1.0, 2.04, 39.98], [-1.0, 2.04, 36.74], [-2.0, 1.0, 36.74], [-2.0, 1.0, 33.42], [-1.01, 2.03, 33.43], [-1.01, 1.99, 30.19], [-2.0, 0.96, 30.11], [-2.6, -1.43, 46.65], [-1.6, -0.4, 46.65], [-1.59, -0.37, 43.32], [-2.59, -1.41, 43.32], [-2.6, -1.41, 39.98], [-1.6, -0.38, 39.98], [-1.6, -0.38, 36.74], [-2.6, -1.41, 36.74], [-2.6, -1.42, 33.41], [-1.61, -0.39, 33.41], [-1.59, -0.4, 29.95], [-2.6, -1.46, 29.71], [-3.2, 5.13, 46.65], [-2.2, 6.17, 46.65], [-2.19, 6.19, 43.32], [-3.19, 5.15, 43.32], [-3.2, 5.15, 39.98], [-2.2, 6.18, 39.98], [-2.2, 6.18, 36.74], [-3.2, 5.15, 36.74], [-3.2, 5.14, 33.42], [-2.2, 6.18, 33.41], [-2.19, 6.12, 29.96], [-3.19, 5.11, 30.09], [-3.8, 2.71, 46.65], [-2.8, 3.75, 46.65], [-2.79, 3.77, 43.32], [-3.79, 2.74, 43.32], [-3.79, 2.73, 39.98], [-2.8, 3.77, 39.98], [-2.8, 3.77, 36.74], [-3.79, 2.73, 36.74], [-3.8, 2.72, 33.42], [-2.8, 3.76, 33.42], [-2.79, 3.73, 30.13], [-3.79, 2.69, 30.15], [-0.21, 8.24, 46.65], [-6.98, 4.78, 46.65], [-6.98, 4.81, 43.32], [-0.2, 8.26, 43.32], [-0.21, 8.26, 39.98], [-6.98, 4.8, 39.98], [-6.98, 4.8, 36.74], [-0.21, 8.26, 36.74], [-0.21, 8.25, 33.42], [-6.99, 4.79, 33.42], [-6.99, 4.76, 30.13], [-0.21, 8.21, 30.08], [-0.8, 5.82, 46.65], [-7.58, 2.37, 46.65], [-7.57, 2.39, 43.32], [-0.8, 5.84, 43.32], [-0.8, 5.84, 39.98], [-7.58, 2.39, 39.98], [-7.58, 2.39, 36.74], [-0.8, 5.84, 36.74], [-0.81, 5.83, 33.42], [-7.59, 2.38, 33.42], [-7.58, 2.35, 30.1], [-0.8, 5.8, 30.12], [-6.19, 2.02, 46.65], [-5.19, 3.06, 46.65], [-5.18, 3.08, 43.32], [-6.18, 2.04, 43.32], [-6.19, 2.04, 39.98], [-5.19, 3.08, 39.98], [-5.19, 3.08, 36.74], [-6.19, 2.04, 36.74], [-6.19, 2.03, 33.42], [-5.19, 3.07, 33.42], [-5.19, 3.03, 30.19], [-6.18, 2.0, 30.16]], "largest_force_eV_per_A": 0.028}, "run_times": ["structure search with the learned potential PET-MAD and D3 (261 atoms): 895 s on 16 vCPUs (Intel Xeon).", "r²SCAN+rVV10 potentials and edges of a bulk crystal in our DFT code, 2 runs (4 to 14 atoms): 3 to 6 s each on 16 vCPUs (AMD EPYC).", "HSE06 band edges of a bulk crystal in our DFT code, 2 runs (4 to 14 atoms): 4 to 11 s each on 16 vCPUs (AMD EPYC).", "r²SCAN+rVV10 relaxation of a slab in our DFT code, 5 runs (105 to 261 atoms): 42 to 358 s each on 16 vCPUs (AMD EPYC, Intel Xeon).", "r²SCAN+rVV10 single point of a slab in our DFT code, 5 runs (105 to 261 atoms): 73 to 367 s each on 16 vCPUs (AMD EPYC)."]}